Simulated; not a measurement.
{"material": "P4₂/mnm MgF₂(101) on Pbam Ca₂SnO₄(010)", "family": "junctions of semiconductors and insulators", "design": {"substrate": "Ca2SnO4", "film": "MgF2", "fit": 1}, "method": "One abrupt interface between two stoichiometric slabs in vacuum, at 0 K, with the film strained to the substrate. Indices are on the axes of each space group's standard setting. Each crystal was relaxed beforehand in r²SCAN+rVV10 in VASP. The learned potential PET-MAD ranked its faces and endings, and with D3 chose the arrangement, and but for magnetic metals and some other magnets set the film's thinning and inner displacements and each slab's far face, which DFT holds as they are. r²SCAN+rVV10 in our DFT code (PAW, 480 eV, dipole correction) relaxed up to 6 Å on each side of the interface, and the same atoms of each slab alone, for up to three pairs of endings. The values are those of the pair with the highest work of separation less the cost of its two cuts, which is the potential's less what the bare slabs gain in DFT. Band edges are those of the unstrained bulk crystals in HSE06, plus any spin–orbit shift from r²SCAN in VASP, lined up by the atoms' potentials in each slab's middle, and followed to the interface along any field there.", "check_against_measurements": {"summary": "The valence offsets were compared with published measurements on 103 pairs, whatever face was measured, and the conduction offsets on 40, many of them derived from measured gaps. They were 0.91 and 0.93 eV off (root mean square). Half of the valence offsets were within 0.38 eV, but 19 missed by over 1 eV, and the worst by 3.9 eV. Sorted afterwards, those with a face that is said to be made neutral by a partly filled plane, or with a warning of a field, did no better than predicting no change, and those with a gap of over 6 eV were about 1.2 eV off. The work and the dipole are unchecked. About a fifth of the library was added after this comparison: most of its magnets, ordered alloys and semimetals, every crystal of over 24 atoms, and those with Pr, Nd or a noble gas.", "properties": {"valence offset": {"bar": "missed, with a mean error in a change of 0.92 eV, against a bar of 0.35 and 1.76 for predicting no change", "least_change_taken_as_resolved": "0.95 eV"}, "conduction offset": {"bar": "missed, with a mean error in a change of 0.70 eV, against a bar of 0.35 and 1.42 for predicting no change", "least_change_taken_as_resolved": "0.95 eV"}}}, "warnings": ["Nothing tests how far the two crystals would react in time, or whether this interface could be grown. Other faces, endings or oxygen contents can give very different values."], "substrate": {"formula": "Ca2SnO4", "space_group": "Pbam", "lattice_lengths_A": [5.748, 9.68, 3.268], "face": "(010)", "cells_in_the_ending": 1, "outer_planes_before_relaxing": "CaO, CaO at 1.3 Å, O at 2.6 Å", "on_the_relaxed_bare_face": "each element's outermost atom lies at a depth of 0.0 Å for O, 0.0 Å for Ca and 2.9 Å for Sn", "hse06_gap_eV": 4.47, "r2scan_rvv10_gap_without_spin_orbit_coupling_eV": 3.46, "spin_orbit_coupling_included": true, "bare_ionisation_energy_eV": 6.04, "bare_electron_affinity_eV": 1.57}, "film": {"formula": "MgF2", "space_group": "P4_2/mnm", "lattice_lengths_A": [4.586, 4.586, 3.027], "face": "(101)", "cells_in_the_ending": 1, "outer_planes_before_relaxing": "F₂, Mg₂ at 0.8 Å, F₂ at 1.5 Å, F₂ at 2.5 Å", "on_the_relaxed_bare_face": "each element's outermost atom lies at a depth of 0.0 Å for F and 0.8 Å for Mg", "note": "The lattice lengths are the unstrained crystal's, and the bare levels the strained film's.", "hse06_gap_eV": 9.63, "r2scan_rvv10_gap_without_spin_orbit_coupling_eV": 8.14, "spin_orbit_coupling_included": false, "bare_ionisation_energy_eV": 10.69, "bare_electron_affinity_eV": 1.06}, "fit": "3 cells of MgF₂(101) on 4 of Ca₂SnO₄(010), with [10-1] along [100], in 75.1 Å² and 256 atoms; the film is strained by +4.6% and −5.0% in the plane and +0.5% along its normal", "values": {"valence_offset_eV": -3.39, "conduction_offset_eV": 1.76, "work_of_separation_J_per_m2": 0.82, "shortest_distance_across_A": 2.01, "interface_dipole_eV": 1.25, "alignment": "straddling (type I), with the lower conduction edge in Ca₂SnO₄ and the higher valence edge in Ca₂SnO₄"}, "standard_errors": {}, "definitions": {"valence_offset_eV": "The film's valence edge less the substrate's.", "conduction_offset_eV": "The film's conduction edge less the substrate's.", "work_of_separation_J_per_m2": "The energy to part the interface into two relaxed slabs, with the film still strained.", "shortest_distance_across_A": "The shortest distance between an atom of the substrate and one of the film.", "interface_dipole_eV": "How far joining raises the film's levels against the substrate's, from where a common vacuum level puts them."}, "search": ["the learned potential PET-MAD, with D3's dispersion, relaxed 48 placings of 3 pairs of endings, and has a work of separation of 0.95 J/m² for this one", "Ca₂SnO₄ ends, before relaxing and in one cell of its face, in CaO, CaO at 1.3 Å, O at 2.6 Å", "MgF₂ ends, before relaxing and in one cell of its face, in F₂, Mg₂ at 0.8 Å, F₂ at 1.5 Å, F₂ at 2.5 Å"], "other_endings": ["in the same DFT with Ca₂SnO₄ ending in O, Sn at 0.5 Å, O at 1.0 Å, CaO at 2.3 Å, which ranks 0.04 J/m² behind: valence offset −2.68 eV, conduction offset +2.48 eV, dipole +0.10 eV and work of separation 0.78 J/m², with a bare ionisation energy of 7.91 eV for Ca₂SnO₄ and Mg–O nearest across (its joined cell's furthest atom, of F, moved 0.66 Å)", "in the same DFT with Ca₂SnO₄ ending in CaO, O at 1.4 Å, Sn at 1.9 Å, O at 2.3 Å, which ranks 0.17 J/m² behind: valence offset −3.30 eV, conduction offset +1.86 eV, dipole +1.39 eV and work of separation 0.65 J/m², with a bare ionisation energy of 6.00 eV for Ca₂SnO₄ and Mg–O nearest across (its joined cell's furthest atom, of F, moved 0.63 Å)"], "bonding": "shortest distance across 2.01 Å (Mg–O, the film's atom first); contacts within 1.17 times their covalent radii and 0.7 Å of both atoms' shortest: Mg–O 4.0 per nm² at 2.01–2.09 Å, F–Ca 8.0 per nm² at 2.19–2.66 Å", "structure": {"cell_A": [[0.0, 5.748, 0.0], [-13.072, 0.0, 0.0], [0.0, 0.0, 53.76]], "symbols": "O Sn O Ca O O Ca O Sn O Ca O O Ca O Sn O Ca O O Ca O Sn O Ca O O Ca O Sn O Ca O O Ca O Sn O Ca O O Ca O Sn O Ca O O Ca O Sn O Ca O O Ca O Sn O Ca O O Ca O Sn O Ca O O Ca O Sn O Ca O O Ca O Sn O Ca O O Ca O Sn O Ca O O Ca O Sn O Ca O O Ca O Sn O Ca O O Ca O Sn O Ca O O Ca F F Mg Mg F F F F Mg Mg F F F F Mg Mg F F F F Mg Mg F F F F Mg Mg F F F F Mg Mg F F F F Mg Mg F F F F Mg Mg F F F F Mg Mg F F F F Mg Mg F F F F Mg Mg F F F F Mg Mg F F F F Mg Mg F F F F Mg Mg F F F F Mg Mg F F F F Mg Mg F F F F Mg Mg F F F F Mg Mg F F F F Mg Mg F F F F Mg Mg F F F F Mg Mg F F F F Mg Mg F F F F Mg Mg F F F F Mg Mg F F", "substrate_atoms": 112, "positions_from_the_learned_potential_A": [[-9.8, 1.08, 7.37], [-8.17, 5.71, 7.98], [-9.8, 4.42, 8.34], [-9.8, 2.47, 9.55], [-8.17, 0.8, 9.8], [-8.17, 3.65, 10.81], [-9.8, 5.34, 11.0], [-9.8, 1.57, 12.24], [-8.17, 2.87, 12.69], [-9.8, 4.18, 13.16], [-9.8, 0.4, 14.45], [-8.17, 2.09, 14.56], [-8.17, 4.96, 15.66], [-9.8, 3.28, 15.77], [-9.8, 1.31, 17.05], [-8.17, 0.0, 17.53], [-9.8, 4.44, 18.0], [-9.8, 2.47, 19.29], [-8.17, 0.79, 19.4], [-8.21, 3.67, 20.44], [-9.81, 5.36, 20.64], [-9.82, 1.6, 21.9], [-8.17, 2.89, 22.3], [-9.81, 4.22, 22.86], [-9.76, 0.53, 24.25], [-8.13, 2.18, 24.19], [-8.02, 5.17, 25.28], [-9.71, 3.55, 25.19], [-6.54, 1.08, 7.37], [-4.9, 5.71, 7.98], [-6.54, 4.42, 8.34], [-6.54, 2.47, 9.55], [-4.9, 0.8, 9.8], [-4.9, 3.65, 10.81], [-6.54, 5.34, 11.0], [-6.54, 1.57, 12.24], [-4.9, 2.87, 12.69], [-6.54, 4.18, 13.16], [-6.54, 0.4, 14.45], [-4.9, 2.09, 14.56], [-4.9, 4.96, 15.66], [-6.54, 3.28, 15.77], [-6.54, 1.31, 17.05], [-4.9, 0.0, 17.53], [-6.54, 4.44, 18.0], [-6.54, 2.47, 19.29], [-4.9, 0.79, 19.4], [-4.88, 3.67, 20.45], [-6.54, 5.33, 20.55], [-6.54, 1.59, 21.78], [-4.91, 2.89, 22.32], [-6.56, 4.18, 22.69], [-6.51, 0.4, 23.93], [-4.97, 2.09, 24.17], [-4.97, 4.93, 24.99], [-6.54, 3.47, 25.29], [-3.27, 1.08, 7.37], [-1.63, 5.71, 7.98], [-3.27, 4.42, 8.34], [-3.27, 2.47, 9.55], [-1.64, 0.8, 9.8], [-1.64, 3.65, 10.81], [-3.27, 5.34, 11.0], [-3.27, 1.57, 12.24], [-1.63, 2.87, 12.69], [-3.27, 4.18, 13.16], [-3.27, 0.4, 14.45], [-1.63, 2.09, 14.56], [-1.63, 4.96, 15.66], [-3.27, 3.28, 15.77], [-3.27, 1.31, 17.05], [-1.63, 0.0, 17.53], [-3.27, 4.44, 18.0], [-3.27, 2.47, 19.29], [-1.63, 0.79, 19.4], [-1.61, 3.66, 20.49], [-3.26, 5.34, 20.62], [-3.27, 1.58, 21.88], [-1.63, 2.85, 22.35], [-3.23, 4.17, 22.8], [-3.32, 0.4, 24.21], [-1.63, 2.1, 24.26], [-1.78, 4.98, 25.63], [-3.35, 3.38, 25.15], [-0.0, 1.08, 7.37], [-11.44, 5.71, 7.98], [-13.07, 4.42, 8.34], [-0.0, 2.47, 9.55], [-11.44, 0.8, 9.8], [-11.44, 3.65, 10.81], [-0.0, 5.34, 11.0], [-0.0, 1.57, 12.24], [-11.44, 2.87, 12.69], [0.0, 4.18, 13.16], [0.0, 0.4, 14.45], [-11.44, 2.09, 14.56], [-11.44, 4.96, 15.66], [0.0, 3.28, 15.77], [0.0, 1.31, 17.05], [-11.44, 0.0, 17.53], [0.0, 4.44, 18.0], [0.0, 2.47, 19.29], [-11.44, 0.79, 19.4], [-11.45, 3.68, 20.52], [-0.0, 5.36, 20.66], [-13.05, 1.59, 21.94], [-11.44, 2.9, 22.38], [-0.01, 4.22, 22.91], [-0.01, 0.48, 24.4], [-11.41, 2.17, 24.3], [-11.36, 5.09, 25.54], [-0.02, 3.49, 25.23], [-10.79, 1.63, 46.39], [-10.44, 4.5, 46.39], [-9.67, 2.96, 45.58], [-11.56, 0.08, 45.58], [-12.61, 4.19, 44.86], [-12.98, 1.32, 44.86], [-10.78, 5.69, 43.79], [-10.44, 2.82, 43.8], [-9.5, 1.23, 43.05], [-11.72, 4.1, 43.05], [-12.62, 2.52, 42.25], [-12.96, 5.39, 42.25], [-10.8, 4.03, 41.28], [-10.43, 1.16, 41.29], [-9.52, 5.29, 40.5], [-11.7, 2.42, 40.5], [-12.61, 0.81, 39.71], [-12.97, 3.68, 39.71], [-10.8, 2.29, 38.75], [-10.43, 5.16, 38.75], [-9.52, 3.55, 37.96], [-11.7, 0.68, 37.96], [-12.61, 4.81, 37.17], [-12.97, 1.94, 37.17], [-10.8, 0.54, 36.21], [-10.43, 3.42, 36.21], [-9.52, 1.81, 35.42], [-11.7, 4.68, 35.42], [-12.61, 3.07, 34.63], [-12.97, 0.2, 34.63], [-10.8, 4.55, 33.67], [-10.43, 1.68, 33.67], [-9.52, 0.06, 32.88], [-11.7, 2.94, 32.88], [-12.61, 1.33, 32.14], [-12.94, 4.25, 32.08], [-10.76, 2.86, 31.12], [-10.44, 5.75, 31.13], [-9.52, 4.23, 30.32], [-11.74, 1.21, 30.4], [-12.7, 5.48, 29.47], [-12.96, 2.56, 29.78], [-10.97, 1.24, 28.59], [-10.46, 4.17, 28.56], [-9.63, 2.47, 28.1], [-11.79, 5.44, 27.49], [-12.66, 3.69, 27.38], [-13.04, 1.22, 26.78], [-2.07, 1.63, 46.39], [-1.73, 4.5, 46.39], [-0.95, 2.96, 45.58], [-2.85, 0.08, 45.58], [-3.89, 4.19, 44.86], [-4.27, 1.32, 44.86], [-2.07, 5.69, 43.79], [-1.73, 2.82, 43.8], [-0.78, 1.23, 43.05], [-3.01, 4.1, 43.05], [-3.9, 2.52, 42.25], [-4.25, 5.39, 42.25], [-2.08, 4.03, 41.28], [-1.72, 1.16, 41.29], [-0.81, 5.29, 40.5], [-2.99, 2.42, 40.5], [-3.9, 0.81, 39.71], [-4.26, 3.68, 39.71], [-2.08, 2.29, 38.75], [-1.72, 5.16, 38.75], [-0.81, 3.55, 37.96], [-2.99, 0.68, 37.96], [-3.9, 4.81, 37.17], [-4.26, 1.94, 37.17], [-2.08, 0.54, 36.21], [-1.72, 3.42, 36.21], [-0.81, 1.81, 35.42], [-2.99, 4.68, 35.42], [-3.9, 3.07, 34.63], [-4.26, 0.2, 34.63], [-2.08, 4.55, 33.67], [-1.72, 1.68, 33.67], [-0.81, 0.06, 32.88], [-2.99, 2.94, 32.88], [-3.9, 1.33, 32.11], [-4.26, 4.24, 32.02], [-2.07, 2.82, 31.14], [-1.75, 5.7, 31.17], [-0.83, 4.18, 30.36], [-3.0, 1.18, 30.37], [-3.97, 5.49, 29.39], [-4.26, 2.45, 29.68], [-2.0, 1.07, 28.63], [-1.76, 3.98, 28.64], [-0.74, 2.38, 28.11], [-2.74, 5.33, 27.45], [-3.87, 3.71, 27.26], [-3.81, 1.18, 26.75], [-6.43, 1.63, 46.39], [-6.09, 4.5, 46.39], [-5.31, 2.96, 45.58], [-7.2, 0.08, 45.58], [-8.25, 4.19, 44.86], [-8.62, 1.32, 44.86], [-6.42, 5.69, 43.79], [-6.09, 2.82, 43.8], [-5.14, 1.23, 43.05], [-7.37, 4.1, 43.05], [-8.26, 2.52, 42.25], [-8.61, 5.39, 42.25], [-6.44, 4.03, 41.28], [-6.07, 1.16, 41.29], [-5.17, 5.29, 40.5], [-7.35, 2.42, 40.5], [-8.25, 0.81, 39.71], [-8.62, 3.68, 39.71], [-6.44, 2.29, 38.75], [-6.07, 5.16, 38.75], [-5.17, 3.55, 37.96], [-7.35, 0.68, 37.96], [-8.25, 4.81, 37.17], [-8.62, 1.94, 37.17], [-6.44, 0.54, 36.21], [-6.07, 3.42, 36.21], [-5.17, 1.81, 35.42], [-7.35, 4.68, 35.42], [-8.25, 3.07, 34.63], [-8.62, 0.2, 34.63], [-6.44, 4.55, 33.67], [-6.07, 1.68, 33.67], [-5.17, 0.06, 32.88], [-7.35, 2.94, 32.88], [-8.25, 1.33, 32.06], [-8.58, 4.27, 32.05], [-6.43, 2.85, 31.09], [-6.1, 5.74, 31.04], [-5.19, 4.15, 30.2], [-7.33, 1.26, 30.28], [-8.35, 5.58, 29.3], [-8.6, 2.59, 29.66], [-6.56, 1.13, 27.99], [-6.1, 3.78, 28.45], [-4.93, 2.24, 27.93], [-7.92, 5.55, 27.24], [-8.41, 3.6, 27.15], [-9.29, 1.23, 26.72]], "relaxed_positions_A": [[-9.8, 1.08, 7.37], [-8.17, 5.71, 7.98], [-9.8, 4.42, 8.34], [-9.8, 2.47, 9.55], [-8.17, 0.8, 9.8], [-8.17, 3.65, 10.81], [-9.8, 5.34, 11.0], [-9.8, 1.57, 12.24], [-8.17, 2.87, 12.69], [-9.8, 4.18, 13.16], [-9.8, 0.4, 14.45], [-8.17, 2.09, 14.56], [-8.17, 4.96, 15.66], [-9.8, 3.28, 15.77], [-9.8, 1.31, 17.05], [-8.17, 0.0, 17.53], [-9.8, 4.44, 18.0], [-9.8, 2.47, 19.29], [-8.17, 0.79, 19.4], [-8.2, 3.67, 20.44], [-9.81, 5.36, 20.63], [-9.82, 1.6, 21.9], [-8.17, 2.88, 22.3], [-9.8, 4.22, 22.86], [-9.76, 0.51, 24.25], [-8.13, 2.17, 24.19], [-8.02, 5.17, 25.29], [-9.7, 3.53, 25.19], [-6.54, 1.08, 7.37], [-4.9, 5.71, 7.98], [-6.54, 4.42, 8.34], [-6.54, 2.47, 9.55], [-4.9, 0.8, 9.8], [-4.9, 3.65, 10.81], [-6.54, 5.34, 11.0], [-6.54, 1.57, 12.24], [-4.9, 2.87, 12.69], [-6.54, 4.18, 13.16], [-6.54, 0.4, 14.45], [-4.9, 2.09, 14.56], [-4.9, 4.96, 15.66], [-6.54, 3.28, 15.77], [-6.54, 1.31, 17.05], [-4.9, 0.0, 17.53], [-6.54, 4.44, 18.0], [-6.54, 2.47, 19.29], [-4.9, 0.79, 19.4], [-4.88, 3.66, 20.46], [-6.54, 5.33, 20.55], [-6.54, 1.59, 21.79], [-4.9, 2.88, 22.32], [-6.56, 4.17, 22.7], [-6.51, 0.4, 23.94], [-4.96, 2.09, 24.17], [-4.96, 4.93, 24.99], [-6.53, 3.48, 25.26], [-3.27, 1.08, 7.37], [-1.63, 5.71, 7.98], [-3.27, 4.42, 8.34], [-3.27, 2.47, 9.55], [-1.64, 0.8, 9.8], [-1.64, 3.65, 10.81], [-3.27, 5.34, 11.0], [-3.27, 1.57, 12.24], [-1.63, 2.87, 12.69], [-3.27, 4.18, 13.16], [-3.27, 0.4, 14.45], [-1.63, 2.09, 14.56], [-1.63, 4.96, 15.66], [-3.27, 3.28, 15.77], [-3.27, 1.31, 17.05], [-1.63, 0.0, 17.53], [-3.27, 4.44, 18.0], [-3.27, 2.47, 19.29], [-1.63, 0.79, 19.4], [-1.6, 3.65, 20.5], [-3.26, 5.34, 20.61], [-3.26, 1.57, 21.88], [-1.62, 2.85, 22.35], [-3.22, 4.16, 22.8], [-3.31, 0.38, 24.2], [-1.62, 2.09, 24.26], [-1.78, 4.97, 25.65], [-3.34, 3.37, 25.17], [-0.0, 1.08, 7.37], [-11.44, 5.71, 7.98], [-13.07, 4.42, 8.34], [-0.0, 2.47, 9.55], [-11.44, 0.8, 9.8], [-11.44, 3.65, 10.81], [-0.0, 5.34, 11.0], [0.0, 1.57, 12.24], [-11.44, 2.87, 12.69], [0.0, 4.18, 13.16], [0.0, 0.4, 14.45], [-11.44, 2.09, 14.56], [-11.44, 4.96, 15.66], [0.0, 3.28, 15.77], [0.0, 1.31, 17.05], [-11.44, 0.0, 17.53], [0.0, 4.44, 18.0], [0.0, 2.47, 19.29], [-11.44, 0.79, 19.4], [-11.45, 3.67, 20.52], [0.0, 5.36, 20.66], [-13.05, 1.59, 21.93], [-11.44, 2.89, 22.38], [-0.0, 4.21, 22.92], [-0.01, 0.46, 24.39], [-11.41, 2.16, 24.29], [-11.35, 5.07, 25.54], [-0.0, 3.47, 25.24], [-10.8, 1.63, 46.42], [-10.45, 4.5, 46.42], [-9.67, 2.96, 45.6], [-11.57, 0.08, 45.6], [-12.62, 4.19, 44.88], [-12.99, 1.32, 44.89], [-10.79, 5.69, 43.82], [-10.45, 2.81, 43.82], [-9.51, 1.23, 43.07], [-11.73, 4.1, 43.07], [-12.62, 2.51, 42.28], [-12.97, 5.38, 42.28], [-10.8, 4.03, 41.31], [-10.44, 1.16, 41.31], [-9.53, 5.29, 40.52], [-11.71, 2.42, 40.52], [-12.62, 0.8, 39.73], [-12.98, 3.68, 39.73], [-10.8, 2.28, 38.77], [-10.44, 5.16, 38.77], [-9.53, 3.55, 37.98], [-11.71, 0.67, 37.98], [-12.62, 4.81, 37.19], [-12.98, 1.94, 37.2], [-10.8, 0.54, 36.23], [-10.44, 3.42, 36.23], [-9.53, 1.8, 35.44], [-11.71, 4.68, 35.44], [-12.62, 3.06, 34.65], [-12.98, 0.19, 34.66], [-10.8, 4.54, 33.69], [-10.44, 1.67, 33.69], [-9.53, 0.06, 32.9], [-11.71, 2.93, 32.9], [-12.61, 1.33, 32.16], [-12.95, 4.25, 32.1], [-10.78, 2.86, 31.14], [-10.45, 5.74, 31.15], [-9.53, 4.23, 30.34], [-11.75, 1.21, 30.41], [-12.7, 5.48, 29.49], [-12.98, 2.55, 29.79], [-10.99, 1.24, 28.61], [-10.46, 4.17, 28.57], [-9.63, 2.46, 28.11], [-11.78, 5.44, 27.49], [-12.67, 3.7, 27.39], [-13.04, 1.22, 26.79], [-2.08, 1.63, 46.42], [-1.74, 4.5, 46.42], [-0.96, 2.96, 45.6], [-2.85, 0.08, 45.6], [-3.9, 4.19, 44.88], [-4.27, 1.32, 44.89], [-2.08, 5.69, 43.82], [-1.74, 2.81, 43.82], [-0.79, 1.23, 43.07], [-3.02, 4.1, 43.07], [-3.91, 2.51, 42.28], [-4.26, 5.38, 42.28], [-2.09, 4.03, 41.31], [-1.73, 1.16, 41.31], [-0.82, 5.29, 40.52], [-3.0, 2.42, 40.52], [-3.9, 0.8, 39.73], [-4.27, 3.68, 39.73], [-2.09, 2.28, 38.77], [-1.73, 5.16, 38.77], [-0.82, 3.55, 37.98], [-3.0, 0.67, 37.98], [-3.9, 4.81, 37.19], [-4.27, 1.94, 37.2], [-2.09, 0.54, 36.23], [-1.73, 3.42, 36.23], [-0.82, 1.8, 35.44], [-3.0, 4.68, 35.44], [-3.9, 3.06, 34.65], [-4.27, 0.19, 34.66], [-2.09, 4.54, 33.69], [-1.73, 1.67, 33.69], [-0.82, 0.06, 32.9], [-3.0, 2.93, 32.9], [-3.9, 1.32, 32.14], [-4.27, 4.23, 32.05], [-2.08, 2.82, 31.16], [-1.75, 5.7, 31.19], [-0.84, 4.17, 30.37], [-3.0, 1.17, 30.38], [-3.98, 5.48, 29.42], [-4.27, 2.45, 29.7], [-2.01, 1.08, 28.64], [-1.78, 3.98, 28.65], [-0.75, 2.38, 28.11], [-2.76, 5.32, 27.46], [-3.88, 3.69, 27.27], [-3.83, 1.16, 26.79], [-6.44, 1.63, 46.42], [-6.09, 4.5, 46.42], [-5.32, 2.96, 45.6], [-7.21, 0.08, 45.6], [-8.26, 4.19, 44.88], [-8.63, 1.32, 44.89], [-6.43, 5.69, 43.82], [-6.09, 2.81, 43.82], [-5.15, 1.23, 43.07], [-7.37, 4.1, 43.07], [-8.27, 2.51, 42.28], [-8.61, 5.38, 42.28], [-6.45, 4.03, 41.31], [-6.08, 1.16, 41.31], [-5.17, 5.29, 40.52], [-7.35, 2.42, 40.52], [-8.26, 0.8, 39.73], [-8.62, 3.68, 39.73], [-6.45, 2.28, 38.77], [-6.08, 5.16, 38.77], [-5.17, 3.55, 37.98], [-7.35, 0.67, 37.98], [-8.26, 4.81, 37.19], [-8.62, 1.94, 37.2], [-6.45, 0.54, 36.23], [-6.08, 3.42, 36.23], [-5.17, 1.8, 35.44], [-7.35, 4.68, 35.44], [-8.26, 3.06, 34.65], [-8.62, 0.19, 34.66], [-6.45, 4.54, 33.69], [-6.08, 1.67, 33.69], [-5.17, 0.06, 32.9], [-7.35, 2.93, 32.9], [-8.25, 1.32, 32.08], [-8.59, 4.26, 32.07], [-6.44, 2.85, 31.12], [-6.1, 5.73, 31.06], [-5.2, 4.15, 30.22], [-7.33, 1.26, 30.28], [-8.36, 5.56, 29.33], [-8.62, 2.58, 29.69], [-6.58, 1.12, 28.07], [-6.11, 3.78, 28.48], [-4.95, 2.23, 27.96], [-7.92, 5.53, 27.27], [-8.4, 3.56, 27.15], [-9.29, 1.19, 26.77]], "largest_force_eV_per_A": 0.074}, "run_times": ["structure search with the learned potential PET-MAD and D3 (256 atoms): 959 s on 16 vCPUs (AMD EPYC).", "r²SCAN+rVV10 potentials and edges of a bulk crystal in our DFT code, 2 runs (6 to 14 atoms): 3 to 17 s each on 16 vCPUs (AMD EPYC, Intel Xeon).", "HSE06 band edges of a bulk crystal in our DFT code, 2 runs (6 to 14 atoms): 5 to 13 s each on 16 vCPUs (AMD EPYC, Intel Xeon).", "r²SCAN+rVV10 relaxation of a slab in our DFT code, 7 runs (112 to 256 atoms): 74 to 1,387 s each on 16 vCPUs (AMD EPYC, Intel Xeon).", "r²SCAN+rVV10 single point of a slab in our DFT code, 7 runs (112 to 256 atoms): 37 to 633 s each on 16 vCPUs (AMD EPYC, Intel Xeon)."]}